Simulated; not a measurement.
{"material": "P6₃/mmc MnAs(10-10) on Fm-3m Mg₂Si(111)", "family": "metals on semiconductors and insulators", "design": {"substrate": "Mg2Si", "film": "MnAs", "fit": 1}, "method": "One abrupt interface between two stoichiometric slabs in vacuum, at 0 K, with the film strained to the substrate. Indices are on the axes of each space group's standard setting. Each crystal was relaxed beforehand in r²SCAN+rVV10 in VASP. The learned potential PET-MAD ranked its faces and endings, and with D3 chose the arrangement, and but for magnetic metals and some other magnets set the film's thinning and inner displacements and each slab's far face, which DFT holds as they are. r²SCAN+rVV10 in our DFT code (PAW, 480 eV, dipole correction) relaxed up to 6 Å on each side of the interface, and the same atoms of each slab alone, for up to three pairs of endings. The values are those of the pair with the highest work of separation less the cost of its two cuts, which is the potential's less what the bare slabs gain in DFT. Band edges are those of the unstrained bulk crystals in HSE06, plus any spin–orbit shift from r²SCAN in VASP, lined up by the atoms' potentials in each slab's middle, and followed to the interface along any field there.", "check_against_measurements": {"summary": "The barriers were compared with published measurements on 249 pairs, whatever face was measured and with a pair's two barriers related by its measured gap, and were 0.45 eV off for electrons and 0.53 for holes (root mean square), with the largest misses on wide gaps. Their differences between two substrates under one metal beat predicting none, though for electrons only narrowly without the gaps of over 5 eV, but those between two metals on one substrate didn't: they were 0.44 eV off against 0.38, though 70% of those measured at 0.2 eV or more had the right sign. The works were compared with those of 62 pairs, mostly from liquid drops on ceramics or glass and then raised by 28% (the median by which the solid metals' calculated surface energies exceed their liquids' measured surface tensions), and were 0.76 J/m² too high on average, most of all on nitrides, SiC and diamond, and their differences were worse than predicting none (1.04 against 0.54 J/m²). The dipole is unchecked. Where two metals' barriers were calculated to differ by 0.65 eV or more, the measured difference was typically a third of that, so a ranking of metals is the calculation's, and may not hold in real contacts. The 25 electron barriers that were calculated at 0.6 eV or less, with 1.5 eV or more for holes, were 0.5 eV too low on average. About a fifth of the library was added after this comparison: most of its magnets, ordered alloys and semimetals, every crystal of over 24 atoms, and those with Pr, Nd or a noble gas. Eleven electron barriers with those metals, seven of them Cr's, were then 0.77 eV off, or 0.43 without Cr on BN, which was 2.2 eV too low. Three more were stopped unfinished.", "properties": {"electron barrier": {"bar": "missed, with an error in a change of substrate of 0.63 eV, against a bar of 0.40 and 1.31 for predicting no change", "least_change_taken_as_resolved": "0.65 eV"}, "hole barrier": {"bar": "missed, with an error in a change of substrate of 0.80 eV, against a bar of 0.40 and 1.71 for predicting no change", "least_change_taken_as_resolved": "0.8 eV"}}, "failed": {"a barrier's change between two metals on one substrate": "an error of 0.44 eV, against a bar of 0.40 and 0.38 for predicting no change", "work of separation": "an error in a change of 1.04 J/m², against a bar of 0.45 and 0.54 for predicting no change"}}, "known_limit": "Against measurements of liquid metals on crystals with a gap, this method's works of separation did worse than predicting no change. They are those of ideal, clean faces, and can be many times the measured ones, above all on diamond, SiC and nitrides. Our DFT code often warns that a k-mesh, which is shifted off Γ, lacks the crystal's symmetry. For 107 bulk crystals with that warning, the HSE06 gaps were within 0.1 eV of VASP's. Its effect on the slabs is untested.", "warnings": ["r²SCAN often makes a magnetic metal's moments too large, as it may MnAs's.", "Nothing tests whether the two crystals would react, or whether this interface could be grown. Other faces, endings or oxygen contents can give very different values."], "substrate": {"formula": "Mg2Si", "space_group": "Fm-3m", "lattice_lengths_A": [6.322, 6.322, 6.322], "face": "(111)", "cells_in_the_ending": 1, "outer_planes_before_relaxing": "Mg, Si at 0.9 Å, Mg at 1.8 Å", "hse06_gap_eV": 0.54, "r2scan_rvv10_gap_without_spin_orbit_coupling_eV": 0.4, "spin_orbit_coupling_included": false, "bare_ionisation_energy_eV": 3.44, "bare_electron_affinity_eV": 2.9}, "film": {"formula": "MnAs", "space_group": "P6_3/mmc", "lattice_lengths_A": [3.736, 3.736, 5.686], "face": "(10-10)", "cells_in_the_ending": 1, "outer_planes_before_relaxing": "As, Mn₂ at 1.1 Å, As at 2.2 Å", "note": "The lattice lengths are the unstrained crystal's, and the bare levels the strained film's.", "bare_work_function_eV": 4.88}, "fit": "4 cells of MnAs(10-10) on 5 of Mg₂Si(111), with [1-210] along [1-21], in 86.5 Å² and 169 atoms; the film is strained by +3.6% and −1.7% in the plane and −1.0% along its normal", "values": {"electron_barrier_eV": 0.08, "hole_barrier_eV": 0.46, "work_of_separation_J_per_m2": 0.91, "shortest_distance_across_A": 2.52, "interface_dipole_eV": 1.9}, "standard_errors": {}, "definitions": {"electron_barrier_eV": "The substrate's conduction edge less the Fermi level.", "hole_barrier_eV": "The Fermi level less the substrate's valence edge.", "work_of_separation_J_per_m2": "The energy to part the interface into two relaxed slabs, with the film still strained.", "shortest_distance_across_A": "The shortest distance between an atom of the substrate and one of the film.", "interface_dipole_eV": "How far joining raises the film's levels against the substrate's, from where a common vacuum level puts them."}, "search": ["the learned potential PET-MAD, with D3's dispersion, relaxed 32 placings, and has a work of separation of 1.19 J/m² for this one", "Mg₂Si ends, before relaxing and in one cell of its face, in Mg, Si at 0.9 Å, Mg at 1.8 Å", "MnAs ends, before relaxing and in one cell of its face, in As, Mn₂ at 1.1 Å, As at 2.2 Å", "the potential has no spin, and was given V in place of Mn", "in the search, magnetic MnAs kept its bulk's structure throughout"], "other_endings": [], "bonding": "shortest distance across 2.52 Å (As–Si, the film's atom first); contacts within 1.17 times their covalent radii and 0.7 Å of both atoms' shortest: As–Si 3.5 per nm² at 2.52–2.66 Å, As–Mg 6.9 per nm² at 2.73–2.80 Å, Mn–Mg 9.2 per nm² at 2.82–3.15 Å", "magnetism": ["bulk MnAs is ferromagnetic, with 3.8 µB on Mn and 3.6 µB for each formula unit, which came lowest from 6 collinear starts in VASP's r²SCAN before it was relaxed, by 61 meV for each magnetic atom; longer and non-collinear orders weren't tried, and the real crystal's may differ", "in our DFT code's spheres, which differ from VASP's, its magnetic atoms nearest the interface have 3.5 to 3.9 µB on Mn, against 3.8 µB on Mn at the bare face; inside the slab they have 3.7 µB on Mn", "with spins started as in the bulk, the joined cell has 119.5 µB, and its parts 118.4"], "moments_of_the_structures_atoms_bohr_magnetons": [0.0, 0.0, 0.0, 0.0, 0.0, 0.0, 0.0, 0.0, 0.0, 0.0, 0.0, 0.0, 0.0, 0.0, 0.0, 0.0, 0.01, 0.01, 0.0, 0.03, -0.04, 0.0, 0.0, 0.0, 0.0, 0.0, 0.0, 0.0, 0.0, 0.0, 0.0, 0.0, 0.0, 0.0, 0.0, 0.0, 0.0, 0.01, 0.01, -0.0, 0.05, 0.01, 0.0, 0.0, 0.0, 0.0, 0.0, 0.0, 0.0, 0.0, 0.0, 0.0, 0.0, 0.0, 0.0, 0.0, 0.0, 0.0, 0.01, 0.01, -0.0, 0.02, 0.01, 0.0, 0.0, 0.0, 0.0, 0.0, 0.0, 0.0, 0.0, 0.0, 0.0, 0.0, 0.0, 0.0, 0.0, 0.0, 0.0, 0.01, 0.01, -0.0, 0.02, 0.01, 0.0, 0.0, 0.0, 0.0, 0.0, 0.0, 0.0, 0.0, 0.0, 0.0, 0.0, 0.0, 0.0, 0.0, 0.0, 0.0, 0.01, 0.01, -0.0, 0.05, -0.05, -0.28, 3.87, 3.87, -0.17, -0.18, 3.66, 3.66, -0.17, -0.17, 3.62, 3.67, -0.14, -0.17, 3.51, 3.88, -0.06, -0.28, 3.87, 3.87, -0.16, -0.18, 3.67, 3.67, -0.18, -0.17, 3.67, 3.67, -0.15, -0.15, 3.83, 3.91, -0.12, -0.28, 3.87, 3.87, -0.17, -0.18, 3.67, 3.67, -0.17, -0.17, 3.67, 3.66, -0.14, -0.16, 3.91, 3.82, -0.05, -0.28, 3.87, 3.87, -0.17, -0.18, 3.66, 3.66, -0.17, -0.17, 3.67, 3.62, -0.15, -0.17, 3.86, 3.51, -0.05], "structure": {"cell_A": [[0.0, 7.743, 0.0], [-11.175, -3.871, 0.0], [0.0, 0.0, 50.4]], "symbols": "Mg Si Mg Mg Si Mg Mg Si Mg Mg Si Mg Mg Si Mg Mg Si Mg Mg Si Mg Mg Si Mg Mg Si Mg Mg Si Mg Mg Si Mg Mg Si Mg Mg Si Mg Mg Si Mg Mg Si Mg Mg Si Mg Mg Si Mg Mg Si Mg Mg Si Mg Mg Si Mg Mg Si Mg Mg Si Mg Mg Si Mg Mg Si Mg Mg Si Mg Mg Si Mg Mg Si Mg Mg Si Mg Mg Si Mg Mg Si Mg Mg Si Mg Mg Si Mg Mg Si Mg Mg Si Mg Mg Si Mg As Mn Mn As As Mn Mn As As Mn Mn As As Mn Mn As As Mn Mn As As Mn Mn As As Mn Mn As As Mn Mn As As Mn Mn As As Mn Mn As As Mn Mn As As Mn Mn As As Mn Mn As As Mn Mn As As Mn Mn As As Mn Mn As", "substrate_atoms": 105, "positions_from_the_learned_potential_A": [[-8.94, 2.58, 6.67], [-8.94, 0.0, 7.35], [-6.7, 1.29, 8.34], [-8.94, 0.0, 10.12], [-6.7, 1.29, 11.05], [-8.94, 2.58, 11.95], [-6.71, 1.29, 13.77], [-8.94, 2.58, 14.68], [-8.94, 0.0, 15.6], [-8.94, 2.58, 17.42], [-8.94, 0.0, 18.33], [-6.71, 1.29, 19.25], [-8.94, 0.0, 21.07], [-6.71, 1.29, 21.98], [-8.94, 2.58, 22.9], [-6.71, 1.29, 24.72], [-8.94, 2.56, 25.64], [-8.94, -0.03, 26.56], [-8.94, 2.54, 28.45], [-8.95, -0.01, 29.4], [-6.6, 1.43, 30.38], [-4.47, 2.58, 6.67], [-4.47, 0.0, 7.35], [-2.23, 1.29, 8.34], [-4.47, 0.0, 10.12], [-2.23, 1.29, 11.05], [-4.47, 2.58, 11.95], [-2.24, 1.29, 13.77], [-4.47, 2.58, 14.68], [-4.47, 0.0, 15.6], [-4.47, 2.58, 17.42], [-4.47, 0.0, 18.33], [-2.24, 1.29, 19.25], [-4.47, 0.0, 21.07], [-2.24, 1.29, 21.98], [-4.47, 2.58, 22.9], [-2.24, 1.29, 24.72], [-4.47, 2.58, 25.61], [-4.47, -0.0, 26.54], [-4.48, 2.58, 28.36], [-4.46, 0.02, 29.28], [-2.18, 1.26, 30.18], [-6.71, -1.29, 6.67], [-6.71, 3.87, 7.35], [-4.47, 5.16, 8.34], [-6.7, 3.87, 10.12], [-4.47, 5.16, 11.05], [-6.71, -1.29, 11.95], [-4.47, 5.16, 13.77], [-6.71, -1.29, 14.68], [-6.71, 3.87, 15.6], [-6.71, -1.29, 17.42], [-6.71, 3.87, 18.33], [-4.47, 5.16, 19.25], [-6.71, 3.87, 21.07], [-4.47, 5.16, 21.98], [-6.71, -1.29, 22.9], [-4.47, 5.16, 24.72], [-6.71, -1.28, 25.62], [-6.71, 3.89, 26.54], [-6.7, -1.25, 28.41], [-6.68, 3.9, 29.19], [-4.54, 5.14, 30.18], [-11.18, -1.29, 6.67], [-11.18, -3.87, 7.35], [-8.94, -2.58, 8.34], [-11.17, -3.87, 10.12], [-8.94, -2.58, 11.05], [-0.0, 2.58, 11.95], [-8.94, -2.58, 13.77], [0.0, 2.58, 14.68], [0.0, 0.0, 15.6], [0.0, 2.58, 17.42], [0.0, 0.0, 18.33], [-8.94, -2.58, 19.25], [0.0, 0.0, 21.07], [-8.94, -2.58, 21.98], [0.0, 2.58, 22.9], [-8.94, -2.58, 24.72], [-11.18, -1.28, 25.62], [-0.0, 0.02, 26.55], [-0.02, 2.62, 28.42], [-0.03, 0.03, 29.2], [-8.94, -2.7, 30.09], [-2.23, 6.45, 6.67], [-2.23, 3.87, 7.35], [-11.17, 1.29, 8.34], [-2.23, 3.87, 10.12], [-11.17, 1.29, 11.05], [-2.24, 6.45, 11.95], [-0.0, 5.16, 13.77], [-2.24, 6.45, 14.68], [-2.24, 3.87, 15.6], [-2.24, 6.45, 17.42], [-2.24, 3.87, 18.33], [-0.0, 5.16, 19.25], [-2.24, 3.87, 21.07], [0.0, 5.16, 21.98], [-2.24, 6.45, 22.9], [0.0, 5.16, 24.72], [-2.24, 6.45, 25.6], [-2.24, 3.87, 26.54], [-2.24, 6.45, 28.36], [-2.26, 3.89, 29.28], [-0.12, 5.3, 30.38], [-6.14, 1.16, 43.73], [-7.54, -0.77, 42.66], [-4.74, -0.77, 42.66], [-3.35, 5.04, 41.6], [-6.14, -0.77, 40.53], [-7.54, 1.16, 39.46], [-4.74, 1.16, 39.46], [-3.35, -0.77, 38.39], [-6.14, 1.16, 37.33], [-7.54, -0.77, 36.26], [-4.74, -0.77, 36.26], [-3.35, 5.04, 35.19], [-6.14, -0.77, 34.13], [-7.54, 1.16, 33.06], [-4.74, 1.16, 33.06], [-3.35, -0.77, 31.99], [-0.55, 1.16, 43.73], [-1.95, 6.97, 42.66], [-10.33, 3.1, 42.66], [-8.93, 1.16, 41.6], [-0.55, 6.97, 40.53], [-1.95, 1.16, 39.46], [-10.33, -2.71, 39.46], [-8.93, 3.1, 38.39], [-0.55, 1.16, 37.33], [-1.95, 6.97, 36.26], [-10.33, 3.1, 36.26], [-8.93, 1.16, 35.19], [-0.55, 6.97, 34.13], [-1.95, 1.16, 33.06], [-10.33, -2.71, 33.06], [-8.93, 3.1, 31.99], [-6.14, 5.04, 43.73], [-7.54, 3.1, 42.66], [-4.74, 3.1, 42.66], [-3.35, 1.16, 41.6], [-6.14, 3.1, 40.53], [-7.54, 5.04, 39.46], [-4.74, 5.04, 39.46], [-3.35, 3.1, 38.39], [-6.14, 5.04, 37.33], [-7.54, 3.1, 36.26], [-4.74, 3.1, 36.26], [-3.35, 1.16, 35.19], [-6.14, 3.1, 34.13], [-7.54, 5.04, 33.06], [-4.74, 5.04, 33.06], [-3.35, 3.1, 31.99], [-0.55, 5.04, 43.73], [-1.95, 3.1, 42.66], [-10.33, -0.77, 42.66], [-8.93, -2.71, 41.6], [-0.55, 3.1, 40.53], [-1.95, 5.04, 39.46], [-10.33, 1.16, 39.46], [-8.93, -0.77, 38.39], [-0.55, 5.04, 37.33], [-1.95, 3.1, 36.26], [-10.33, -0.77, 36.26], [-8.93, -2.71, 35.19], [-0.55, 3.1, 34.13], [-1.95, 5.04, 33.06], [-10.33, 1.16, 33.06], [-8.93, -0.77, 31.99]], "relaxed_positions_A": [[-8.94, 2.58, 6.67], [-8.94, 0.0, 7.35], [-6.7, 1.29, 8.34], [-8.94, 0.0, 10.12], [-6.7, 1.29, 11.05], [-8.94, 2.58, 11.95], [-6.71, 1.29, 13.77], [-8.94, 2.58, 14.68], [-8.94, 0.0, 15.6], [-8.94, 2.58, 17.42], [-8.94, 0.0, 18.33], [-6.71, 1.29, 19.25], [-8.94, 0.0, 21.07], [-6.71, 1.29, 21.98], [-8.94, 2.58, 22.9], [-6.71, 1.29, 24.72], [-8.94, 2.56, 25.64], [-8.94, -0.02, 26.52], [-8.94, 2.6, 28.39], [-8.94, 0.03, 29.32], [-6.76, 1.49, 30.41], [-4.47, 2.58, 6.67], [-4.47, 0.0, 7.35], [-2.23, 1.29, 8.34], [-4.47, 0.0, 10.12], [-2.23, 1.29, 11.05], [-4.47, 2.58, 11.95], [-2.24, 1.29, 13.77], [-4.47, 2.58, 14.68], [-4.47, 0.0, 15.6], [-4.47, 2.58, 17.42], [-4.47, 0.0, 18.33], [-2.24, 1.29, 19.25], [-4.47, 0.0, 21.07], [-2.24, 1.29, 21.98], [-4.47, 2.58, 22.9], [-2.24, 1.29, 24.72], [-4.47, 2.56, 25.65], [-4.44, -0.02, 26.56], [-4.49, 2.61, 28.41], [-4.5, 0.05, 29.41], [-2.14, 1.27, 30.11], [-6.71, -1.29, 6.67], [-6.71, 3.87, 7.35], [-4.47, 5.16, 8.34], [-6.7, 3.87, 10.12], [-4.47, 5.16, 11.05], [-6.71, -1.29, 11.95], [-4.47, 5.16, 13.77], [-6.71, -1.29, 14.68], [-6.71, 3.87, 15.6], [-6.71, -1.29, 17.42], [-6.71, 3.87, 18.33], [-4.47, 5.16, 19.25], [-6.71, 3.87, 21.07], [-4.47, 5.16, 21.98], [-6.71, -1.29, 22.9], [-4.47, 5.16, 24.72], [-6.69, -1.27, 25.64], [-6.7, 3.89, 26.53], [-6.72, -1.24, 28.4], [-6.7, 3.93, 29.19], [-4.57, 5.14, 30.11], [-11.18, -1.29, 6.67], [-11.18, -3.87, 7.35], [-8.94, -2.58, 8.34], [-11.17, -3.87, 10.12], [-8.94, -2.58, 11.05], [0.0, 2.58, 11.95], [-8.94, -2.58, 13.77], [0.0, 2.58, 14.68], [0.0, 0.0, 15.6], [0.0, 2.58, 17.42], [0.0, 0.0, 18.33], [-8.94, -2.58, 19.25], [0.0, 0.0, 21.07], [-8.94, -2.58, 21.98], [0.0, 2.58, 22.9], [-8.94, -2.58, 24.72], [-11.19, -1.27, 25.64], [-0.0, 0.02, 26.54], [0.02, 2.63, 28.41], [0.0, 0.06, 29.19], [-8.93, -2.69, 30.13], [-2.23, 6.45, 6.67], [-2.23, 3.87, 7.35], [-11.17, 1.29, 8.34], [-2.23, 3.87, 10.12], [-11.17, 1.29, 11.05], [-2.24, 6.45, 11.95], [0.0, 5.16, 13.77], [-2.24, 6.45, 14.68], [-2.24, 3.87, 15.6], [-2.24, 6.45, 17.42], [-2.24, 3.87, 18.33], [0.0, 5.16, 19.25], [-2.24, 3.87, 21.07], [0.0, 5.16, 21.98], [-2.24, 6.45, 22.9], [0.0, 5.16, 24.72], [-2.24, 6.43, 25.65], [-2.27, 3.85, 26.55], [-2.21, 6.48, 28.42], [-2.2, 3.92, 29.4], [0.07, 5.36, 30.42], [-6.12, 1.26, 43.57], [-7.52, -0.68, 42.51], [-4.72, -0.68, 42.51], [-3.33, 5.13, 41.44], [-6.12, -0.68, 40.37], [-7.52, 1.26, 39.31], [-4.72, 1.26, 39.31], [-3.33, -0.68, 38.24], [-6.12, 1.26, 37.17], [-7.51, -0.69, 36.12], [-4.74, -0.69, 36.09], [-3.26, 5.14, 35.11], [-6.15, -0.7, 33.93], [-7.51, 1.26, 33.12], [-4.79, 1.23, 32.8], [-3.39, -0.64, 31.72], [-0.53, 1.26, 43.57], [-1.93, 7.07, 42.51], [-10.31, 3.2, 42.51], [-8.91, 1.26, 41.44], [-0.53, 7.07, 40.37], [-1.93, 1.26, 39.31], [-10.31, -2.61, 39.31], [-8.91, 3.2, 38.24], [-0.53, 1.26, 37.17], [-1.93, 7.09, 36.11], [-10.33, 3.21, 36.1], [-8.91, 1.25, 35.2], [-0.56, 7.04, 33.91], [-1.98, 1.26, 33.06], [-10.29, -2.68, 32.95], [-8.91, 3.01, 31.98], [-6.12, 5.13, 43.57], [-7.52, 3.2, 42.51], [-4.72, 3.2, 42.51], [-3.33, 1.26, 41.44], [-6.12, 3.2, 40.37], [-7.52, 5.13, 39.31], [-4.72, 5.13, 39.31], [-3.33, 3.2, 38.24], [-6.12, 5.13, 37.17], [-7.5, 3.21, 36.1], [-4.72, 3.22, 36.11], [-3.39, 1.27, 35.1], [-6.09, 3.18, 33.91], [-7.54, 5.07, 32.95], [-4.67, 5.15, 33.06], [-3.26, 3.26, 31.71], [-0.53, 5.13, 43.57], [-1.93, 3.2, 42.51], [-10.31, -0.68, 42.51], [-8.91, -2.61, 41.44], [-0.53, 3.2, 40.37], [-1.93, 5.13, 39.31], [-10.31, 1.26, 39.31], [-8.91, -0.68, 38.24], [-0.53, 5.13, 37.17], [-1.92, 3.18, 36.09], [-10.32, -0.69, 36.12], [-8.91, -2.6, 35.11], [-0.51, 3.17, 33.92], [-1.87, 5.1, 32.82], [-10.31, 1.26, 33.12], [-8.92, -0.52, 31.78]], "largest_force_eV_per_A": 0.046}, "run_times": ["structure search with the learned potential PET-MAD and D3 (169 atoms): 195 s on 16 vCPUs (AMD EPYC).", "r²SCAN+rVV10 potentials and edges of a bulk crystal in our DFT code (3 atoms): 5 s on 16 vCPUs (AMD EPYC).", "HSE06 band edges of a bulk crystal in our DFT code (3 atoms): 7 s on 16 vCPUs (AMD EPYC).", "r²SCAN+rVV10 relaxation of a slab in our DFT code, 4 runs (64 to 169 atoms): 56 to 3,789 s each on 16 vCPUs (AMD EPYC, Intel Xeon).", "r²SCAN+rVV10 single point of a slab in our DFT code (169 atoms): 441 s on 60 vCPUs (AMD EPYC).", "r²SCAN+rVV10 single point of a slab in our DFT code, 2 runs (64 to 105 atoms): 211 to 244 s each on 16 vCPUs (AMD EPYC)."]}